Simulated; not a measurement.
{"series": "NH₂ replaced by X (8.6 per nm², or 3/4 for each (1×1) cell of the unreconstructed face), on GaN(0001), with NH₂ on three in four of the top Ga atoms and NH₃ on the rest", "what_changes": "the halogen X", "about": "These values are gathered from the members' own records, and the series may have further members that aren't given here. A pair of members is compared in the methods that have both. The methods disagree on it if two put it in opposite orders, each by more than any stated margin, and it's otherwise too close to tell if one is within that margin. Signs are counted likewise. A percentage is null where the mean size is within the margin. Agreement between methods doesn't show that they're right.", "quantities": [{"quantity": "the mean energy of NH₂(surface) + HX(g) → X(surface) + NH₃(g), in eV", "methods_and_checks": ["r²SCAN+rVV10, on the lowest structures that a search on learned potentials and DFT's relaxations found. A mean or a change counts from the starting surface. RPBE, rev-vdW-DF2 and HSE06 are single points on the r²SCAN+rVV10 structures and lattice, and of those only rev-vdW-DF2 has dispersion. The cell keeps the untreated lattice, so a modified layer can be strained. Energies have no zero-point, thermal or spin–orbit terms, and none is a barrier. These values haven't been checked against measurements."], "members": [{"member": "F", "note": "The added atoms lie on the surface, and break none of its back bonds.", "r²SCAN+rVV10": -0.85, "RPBE": -1.06, "rev-vdW-DF2": -0.79, "HSE06": -0.9}, {"member": "Cl", "note": "The added atoms lie on the surface, and break none of its back bonds.", "r²SCAN+rVV10": -0.84, "RPBE": -0.76, "rev-vdW-DF2": -0.79, "HSE06": -0.82}, {"member": "Br", "note": "Back bonds broken in the cell, besides those of the atoms that were exchanged: 3. Added atoms that lie beneath a neighbour: 0. Atoms other than H, N, O, S and halogens that lie over 1.2 Å from the starting places that they best match: 1 Ga (up to 6.5 Å; 1 lifted by over 1.5 Å, and at most 3.3). New bonds to the starting surface's terminal groups aren't counted, though those can take part. The starting surface had 2 NH₃ more.", "r²SCAN+rVV10": -0.63, "RPBE": -0.63, "rev-vdW-DF2": -0.61, "HSE06": -0.64}], "agreement": {"margin": 0.03, "all methods": {"on_each_member's_sign": {"agree": 3, "disagree": 0}, "on_each_pair's_order": {"agree": 2, "disagree": 0, "too_close_to_tell": 1}}, "RPBE against r²SCAN+rVV10": {"on_each_member's_sign": {"agree": 3, "disagree": 0}, "on_each_pair's_order": {"agree": 2, "disagree": 0, "too_close_to_tell": 1}, "mean_difference": -0.0433, "mean_absolute_difference_as_percent_of_the_mean_size": 12.5, "mean_absolute_difference_in_changes_between_members_as_percent_of_their_mean_size": 131.8}, "rev-vdW-DF2 against r²SCAN+rVV10": {"on_each_member's_sign": {"agree": 3, "disagree": 0}, "on_each_pair's_order": {"agree": 2, "disagree": 0, "too_close_to_tell": 1}, "mean_difference": 0.0433, "mean_absolute_difference_as_percent_of_the_mean_size": 5.6, "mean_absolute_difference_in_changes_between_members_as_percent_of_their_mean_size": 18.2}, "HSE06 against r²SCAN+rVV10": {"on_each_member's_sign": {"agree": 3, "disagree": 0}, "on_each_pair's_order": {"agree": 2, "disagree": 0, "too_close_to_tell": 1}, "mean_difference": -0.0133, "mean_absolute_difference_as_percent_of_the_mean_size": 3.4, "mean_absolute_difference_in_changes_between_members_as_percent_of_their_mean_size": 31.8}}}, {"quantity": "the rise of the vacuum level over the slab's inside, in eV", "methods_and_checks": [{"for": ["F", "Cl"], "about": "r²SCAN+rVV10, on the lowest structures that a search on learned potentials and DFT's relaxations found. A mean or a change counts from the starting surface. RPBE, rev-vdW-DF2 and HSE06 are single points on the r²SCAN+rVV10 structures and lattice, and of those only rev-vdW-DF2 has dispersion. The cell keeps the untreated lattice, so a modified layer can be strained. Energies have no zero-point, thermal or spin–orbit terms, and none is a barrier. These values haven't been checked against measurements."}, {"for": ["Br"], "about": "r²SCAN+rVV10, on the lowest structures that a search on learned potentials and DFT's relaxations found. A mean or a change counts from the starting surface. RPBE, rev-vdW-DF2 and HSE06 are single points on the r²SCAN+rVV10 structures and lattice, and of those only rev-vdW-DF2 has dispersion. The cell keeps the untreated lattice, so a modified layer can be strained. Energies have no zero-point, thermal or spin–orbit terms, and none is a barrier. These values haven't been checked against measurements. A rebuilt layer's shift of levels depends on the structure that its search ended in, which all the methods share. In 76 such layers a second search moved it by a mean 22% (0.24 eV) in r²SCAN+rVV10, and by up to 2 eV, with a change of sign. It moved 78 plain overlayers' shifts by a mean 4%, and seven of those by 0.05 to 0.5 eV."}], "members": [{"member": "F", "r²SCAN+rVV10": 2.01, "RPBE": 1.93, "rev-vdW-DF2": 1.93, "HSE06": 2.11}, {"member": "Cl", "r²SCAN+rVV10": 1.92, "RPBE": 1.85, "rev-vdW-DF2": 1.82, "HSE06": 1.95}, {"member": "Br", "r²SCAN+rVV10": 2.64, "RPBE": 2.54, "rev-vdW-DF2": 2.48, "HSE06": 2.66}], "agreement": {"margin": 0.03, "all methods": {"on_each_member's_sign": {"agree": 3, "disagree": 0}, "on_each_pair's_order": {"agree": 3, "disagree": 0}}, "RPBE against r²SCAN+rVV10": {"on_each_member's_sign": {"agree": 3, "disagree": 0}, "on_each_pair's_order": {"agree": 3, "disagree": 0}, "mean_difference": -0.0833, "mean_absolute_difference_as_percent_of_the_mean_size": 3.8, "mean_absolute_difference_in_changes_between_members_as_percent_of_their_mean_size": 4.2}, "rev-vdW-DF2 against r²SCAN+rVV10": {"on_each_member's_sign": {"agree": 3, "disagree": 0}, "on_each_pair's_order": {"agree": 3, "disagree": 0}, "mean_difference": -0.113, "mean_absolute_difference_as_percent_of_the_mean_size": 5.2, "mean_absolute_difference_in_changes_between_members_as_percent_of_their_mean_size": 11.1}, "HSE06 against r²SCAN+rVV10": {"on_each_member's_sign": {"agree": 3, "disagree": 0}, "on_each_pair's_order": {"agree": 3, "disagree": 0}, "mean_difference": 0.05, "mean_absolute_difference_as_percent_of_the_mean_size": 2.3, "mean_absolute_difference_in_changes_between_members_as_percent_of_their_mean_size": 11.1}}}, {"quantity": "the energy to take off GaX₃(g), in eV", "methods_and_checks": ["r²SCAN+rVV10. Each value is one local removal from the lowest structure that a search found, with ligands from within 5 Å. What stays behind was only relaxed, so a value is an upper bound, and can jump by several eV between members with the atom that was within reach and how well its hole heals. All the methods share those structures, so their agreement doesn't make such a jump a trend in etching. None has been checked against a measurement. RPBE, rev-vdW-DF2 and HSE06 are single points on the r²SCAN+rVV10 structures and lattice, and of those only rev-vdW-DF2 has dispersion. The cell keeps the untreated lattice, so a modified layer can be strained. Energies have no zero-point, thermal or spin–orbit terms, and none is a barrier."], "members": [{"member": "F", "note": "Bonds cut: 3 Ga–N and 2 Ga–F. It had 1 of its 3 ligands, and took 2 from other atoms.", "r²SCAN+rVV10": 7.28, "RPBE": 5.33, "rev-vdW-DF2": 6.6, "HSE06": 6.36}, {"member": "Cl", "note": "Bonds cut: 3 Ga–N and 2 Ga–Cl. It had 1 of its 3 ligands, and took 2 from other atoms.", "r²SCAN+rVV10": 4.91, "RPBE": 1.7, "rev-vdW-DF2": 4.34, "HSE06": 3.58}, {"member": "Br", "note": "Bonds cut: 2 Ga–N and 1 Ga–Br. It had 2 of its 3 ligands, and took 1 from other atoms. With the rest in its lowest known form it would be 2.02 eV in r²SCAN+rVV10.", "r²SCAN+rVV10": 2.13, "RPBE": 0.0, "rev-vdW-DF2": 1.71, "HSE06": 1.27}], "agreement": {"margin": 0.03, "all methods": {"on_each_member's_sign": {"agree": 2, "disagree": 0, "too_close_to_tell": 1}, "on_each_pair's_order": {"agree": 3, "disagree": 0}}, "RPBE against r²SCAN+rVV10": {"on_each_member's_sign": {"agree": 2, "disagree": 0, "too_close_to_tell": 1}, "on_each_pair's_order": {"agree": 3, "disagree": 0}, "mean_difference": -2.43, "mean_absolute_difference_as_percent_of_the_mean_size": 50.9, "mean_absolute_difference_in_changes_between_members_as_percent_of_their_mean_size": 24.5}, "rev-vdW-DF2 against r²SCAN+rVV10": {"on_each_member's_sign": {"agree": 3, "disagree": 0}, "on_each_pair's_order": {"agree": 3, "disagree": 0}, "mean_difference": -0.557, "mean_absolute_difference_as_percent_of_the_mean_size": 11.7, "mean_absolute_difference_in_changes_between_members_as_percent_of_their_mean_size": 5.0}, "HSE06 against r²SCAN+rVV10": {"on_each_member's_sign": {"agree": 3, "disagree": 0}, "on_each_pair's_order": {"agree": 3, "disagree": 0}, "mean_difference": -1.04, "mean_absolute_difference_as_percent_of_the_mean_size": 21.7, "mean_absolute_difference_in_changes_between_members_as_percent_of_their_mean_size": 9.1}}}]}